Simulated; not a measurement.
{"material": "Hf0.5Zr0.5O2 with Si on 12.5% of the cation sites, as a (111) film at 0% biaxial strain", "wanted": "its polar phase's reversal", "method": "Plane-wave PAW r²SCAN+rVV10 relaxations, in a cell of 96 sites, from starts that the learned potential PET-MAD proposed.", "no_result": "No stress-free polar phase was found for this composition, so there was no plane from which to strain a film.", "run_times": ["one phase's search with PET-MAD, and its r²SCAN+rVV10 relaxations, 5 runs (96 atoms): 491 to 723 s each on 4 vCPUs (AMD EPYC).", "one phase's search with PET-MAD, and its r²SCAN+rVV10 relaxations, 5 runs (96 atoms): 288 to 682 s each on 8 vCPUs (AMD EPYC)."]}